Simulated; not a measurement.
{"material": "Pnnm PtGe₂(010) on Fm-3m MgO(100)", "family": "metals on semiconductors and insulators", "design": {"substrate": "MgO", "film": "PtGe2", "fit": 1}, "method": "One abrupt interface between two stoichiometric slabs in vacuum, at 0 K, with the film strained to the substrate. Indices are on the axes of each space group's standard setting. Each crystal was relaxed beforehand in r²SCAN+rVV10 in VASP. The learned potential PET-MAD ranked its faces and endings, and with D3 chose the arrangement, and but for magnetic metals and some other magnets set the film's thinning and inner displacements and each slab's far face, which DFT holds as they are. r²SCAN+rVV10 in our DFT code (PAW, 480 eV, dipole correction) relaxed up to 6 Å on each side of the interface, and the same atoms of each slab alone, for up to three pairs of endings. The values are those of the pair with the highest work of separation less the cost of its two cuts, which is the potential's less what the bare slabs gain in DFT. Band edges are those of the unstrained bulk crystals in HSE06, plus any spin–orbit shift from r²SCAN in VASP, lined up by the atoms' potentials in each slab's middle, and followed to the interface along any field there.", "check_against_measurements": {"summary": "The barriers were compared with published measurements on 249 pairs, whatever face was measured and with a pair's two barriers related by its measured gap, and were 0.45 eV off for electrons and 0.53 for holes (root mean square), with the largest misses on wide gaps. Their differences between two substrates under one metal beat predicting none, though for electrons only narrowly without the gaps of over 5 eV, but those between two metals on one substrate didn't: they were 0.44 eV off against 0.38, though 70% of those measured at 0.2 eV or more had the right sign. The works were compared with those of 62 pairs, mostly from liquid drops on ceramics or glass and then raised by 28% (the median by which the solid metals' calculated surface energies exceed their liquids' measured surface tensions), and were 0.76 J/m² too high on average, most of all on nitrides, SiC and diamond, and their differences were worse than predicting none (1.04 against 0.54 J/m²). The dipole is unchecked. Where two metals' barriers were calculated to differ by 0.65 eV or more, the measured difference was typically a third of that, so a ranking of metals is the calculation's, and may not hold in real contacts. The 25 electron barriers that were calculated at 0.6 eV or less, with 1.5 eV or more for holes, were 0.5 eV too low on average. About a fifth of the library was added after this comparison: most of its magnets, ordered alloys and semimetals, every crystal of over 24 atoms, and those with Pr, Nd or a noble gas. Eleven electron barriers with those metals, seven of them Cr's, were then 0.77 eV off, or 0.43 without Cr on BN, which was 2.2 eV too low. Three more were stopped unfinished.", "properties": {"electron barrier": {"bar": "missed, with an error in a change of substrate of 0.63 eV, against a bar of 0.40 and 1.31 for predicting no change", "least_change_taken_as_resolved": "0.65 eV"}, "hole barrier": {"bar": "missed, with an error in a change of substrate of 0.80 eV, against a bar of 0.40 and 1.71 for predicting no change", "least_change_taken_as_resolved": "0.8 eV"}}, "failed": {"a barrier's change between two metals on one substrate": "an error of 0.44 eV, against a bar of 0.40 and 0.38 for predicting no change", "work of separation": "an error in a change of 1.04 J/m², against a bar of 0.45 and 0.54 for predicting no change"}}, "known_limit": "Against measurements of liquid metals on crystals with a gap, this method's works of separation did worse than predicting no change. They are those of ideal, clean faces, and can be many times the measured ones, above all on diamond, SiC and nitrides. Our DFT code often warns that a k-mesh, which is shifted off Γ, lacks the crystal's symmetry. For 107 bulk crystals with that warning, the HSE06 gaps were within 0.1 eV of VASP's. Its effect on the slabs is untested.", "warnings": ["Nothing tests how far the two crystals would react in time, or whether this interface could be grown. Other faces, endings or oxygen contents can give very different values."], "substrate": {"formula": "MgO", "space_group": "Fm-3m", "lattice_lengths_A": [4.185, 4.185, 4.185], "face": "(100)", "cells_in_the_ending": 1, "outer_planes_before_relaxing": "MgO, MgO at 2.1 Å", "on_the_relaxed_bare_face": "each element's outermost atom lies at a depth of 0.0 Å for O and 0.0 Å for Mg", "hse06_gap_eV": 6.69, "r2scan_rvv10_gap_without_spin_orbit_coupling_eV": 5.78, "spin_orbit_coupling_included": false, "bare_ionisation_energy_eV": 6.32, "bare_electron_affinity_eV": -0.37}, "film": {"formula": "PtGe2", "space_group": "Pnnm", "lattice_lengths_A": [5.759, 6.216, 2.939], "face": "(010)", "cells_in_the_ending": 1, "outer_planes_before_relaxing": "Ge, Pt at 0.8 Å, Ge at 1.6 Å", "on_the_relaxed_bare_face": "each element's outermost atom lies at a depth of 0.0 Å for Ge and 0.7 Å for Pt", "note": "The lattice lengths are the unstrained crystal's, and the bare levels the strained film's.", "bare_work_function_eV": 4.68}, "fit": "1 cell of PtGe₂(010) on 2 of MgO(100), with [001] along [011], in 17.5 Å² and 48 atoms; the film is strained by +2.8% and +0.7% in the plane and −1.3% along its normal", "values": {"electron_barrier_eV": 2.61, "hole_barrier_eV": 4.08, "work_of_separation_J_per_m2": 0.73, "shortest_distance_across_A": 2.2, "interface_dipole_eV": 2.44}, "standard_errors": {}, "definitions": {"electron_barrier_eV": "The substrate's conduction edge less the Fermi level.", "hole_barrier_eV": "The Fermi level less the substrate's valence edge.", "work_of_separation_J_per_m2": "The energy to part the interface into two relaxed slabs, with the film still strained.", "shortest_distance_across_A": "The shortest distance between an atom of the substrate and one of the film.", "interface_dipole_eV": "How far joining raises the film's levels against the substrate's, from where a common vacuum level puts them."}, "search": ["the learned potential PET-MAD, with D3's dispersion, relaxed 32 placings, and has a work of separation of 0.87 J/m² for this one", "MgO ends, before relaxing and in one cell of its face, in MgO, MgO at 2.1 Å", "PtGe₂ ends, before relaxing and in one cell of its face, in Ge, Pt at 0.8 Å, Ge at 1.6 Å"], "other_endings": [], "bonding": "shortest distance across 2.20 Å (Ge–O, the film's atom first); contacts within 1.17 times their covalent radii and 0.7 Å of both atoms' shortest: Pt–Mg 5.7 per nm² at 2.89 Å", "structure": {"cell_A": [[2.959, 0.0, 0.0], [0.0, 5.918, 0.0], [0.0, 0.0, 43.2]], "symbols": "Mg O Mg O Mg O Mg O Mg O Mg O Mg O Mg O Mg O Mg O Mg O Mg O Mg O Mg O Mg O Mg O Mg O Mg O Ge Pt Ge Ge Pt Ge Ge Pt Ge Ge Pt Ge", "substrate_atoms": 36, "positions_from_the_learned_potential_A": [[2.96, 5.92, 6.9], [1.48, 1.48, 6.88], [1.48, 1.48, 8.98], [2.96, 5.92, 9.0], [2.96, 2.96, 11.08], [1.48, 1.48, 11.1], [1.48, 1.48, 13.18], [0.0, 2.96, 13.18], [0.0, 0.0, 15.27], [1.48, 1.48, 15.27], [1.48, 1.48, 17.36], [2.96, 0.0, 17.36], [0.0, 0.01, 19.46], [1.48, 1.48, 19.44], [1.48, 1.48, 21.55], [0.0, 0.02, 21.54], [0.0, 5.85, 23.68], [1.48, 1.45, 23.73], [2.96, 2.96, 6.9], [1.48, 4.44, 6.88], [1.48, 4.44, 8.98], [2.96, 2.96, 9.0], [2.96, 5.92, 11.08], [1.48, 4.44, 11.1], [1.48, 4.44, 13.18], [2.96, 5.92, 13.18], [0.0, 2.96, 15.27], [1.48, 4.44, 15.27], [1.48, 4.44, 17.36], [2.96, 2.96, 17.36], [0.0, 2.95, 19.46], [1.48, 4.44, 19.45], [1.48, 4.44, 21.54], [0.0, 2.94, 21.55], [0.0, 3.03, 23.7], [1.48, 4.45, 23.55], [0.01, 4.5, 36.32], [1.48, 0.46, 35.6], [0.01, 2.4, 34.95], [1.49, 5.41, 33.33], [0.01, 3.45, 32.63], [1.49, 1.53, 31.85], [0.01, 4.5, 30.35], [1.49, 0.51, 29.54], [0.01, 2.48, 28.88], [1.49, 5.33, 27.28], [0.01, 3.44, 26.55], [1.49, 1.56, 25.95]], "relaxed_positions_A": [[2.96, 5.92, 6.9], [1.48, 1.48, 6.88], [1.48, 1.48, 8.98], [2.96, 5.92, 9.0], [2.96, 2.96, 11.08], [1.48, 1.48, 11.1], [1.48, 1.48, 13.18], [0.0, 2.96, 13.18], [0.0, 0.0, 15.27], [1.48, 1.48, 15.27], [1.48, 1.48, 17.36], [2.96, 0.0, 17.36], [0.0, 0.01, 19.46], [1.48, 1.48, 19.46], [1.48, 1.49, 21.56], [0.0, 0.03, 21.56], [0.0, 5.86, 23.67], [1.48, 1.46, 23.78], [2.96, 2.96, 6.9], [1.48, 4.44, 6.88], [1.48, 4.44, 8.98], [2.96, 2.96, 9.0], [2.96, 5.92, 11.08], [1.48, 4.44, 11.1], [1.48, 4.44, 13.18], [2.96, 5.92, 13.18], [0.0, 2.96, 15.27], [1.48, 4.44, 15.27], [1.48, 4.44, 17.36], [2.96, 2.96, 17.36], [0.0, 2.96, 19.46], [1.48, 4.44, 19.47], [1.48, 4.44, 21.55], [0.0, 2.94, 21.58], [0.0, 3.05, 23.73], [1.48, 4.46, 23.57], [0.0, 4.43, 36.35], [1.48, 0.39, 35.63], [0.01, 2.33, 34.97], [1.49, 5.34, 33.36], [0.01, 3.38, 32.66], [1.49, 1.46, 31.87], [0.01, 4.41, 30.36], [1.49, 0.43, 29.58], [0.01, 2.37, 28.91], [1.48, 5.29, 27.29], [0.0, 3.39, 26.6], [1.48, 1.53, 25.98]], "largest_force_eV_per_A": 0.017}, "run_times": ["structure search with the learned potential PET-MAD and D3 (48 atoms): 67 s on 16 vCPUs (AMD EPYC).", "r²SCAN+rVV10 potentials and edges of a bulk crystal in our DFT code (2 atoms): 6 s on 16 vCPUs (Intel Xeon).", "HSE06 band edges of a bulk crystal in our DFT code (2 atoms): 4 s on 16 vCPUs (AMD EPYC).", "r²SCAN+rVV10 relaxation of a slab in our DFT code, 3 runs (12 to 48 atoms): 31 to 144 s each on 16 vCPUs (AMD EPYC).", "r²SCAN+rVV10 single point of a slab in our DFT code, 3 runs (12 to 48 atoms): 9 to 91 s each on 16 vCPUs (AMD EPYC)."]}